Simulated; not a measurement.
{"series": "Selective deposition: ZrCl₄ [zirconium tetrachloride] on a layer of aniline on each surface", "what_changes": "the surface", "about": "These values are gathered from the members' own records, and the series may have further members that aren't given here. A pair of members is compared in the methods that have both. The methods disagree on it if two put it in opposite orders, each by more than any stated margin, and it's otherwise too close to tell if one is within that margin. Signs are counted likewise. A percentage is null where the mean size is within the margin. Agreement between methods doesn't show that they're right.", "quantities": [{"quantity": "the whole precursor's adsorption energy on the full layer, in eV", "methods_and_checks": ["Plane-wave PAW DFT on slabs in the DFT code. Learned potentials proposed the structures, r²SCAN+rVV10 converged them, and any other method is a single point on those. Energies have no zero-point terms. Each member has the fastest of its searched reactions, by transition-state theory at 250 °C and 10 Pa, so the sort can change along the series. A product can fall back until its by-product leaves, or until a further step uses it up, which is assumed to take a second. An H atom that splits off an arriving molecule on a metal is assumed not to return. The layer is one packing in a small periodic cell, on an ideal slab, and a missing molecule repeats in every cell. A real layer has a range of gaps, and boundaries and dirt, and can spread aside to make room. A co-reactant can also change it, as by hydrolysing a silane's remaining ligands. So these numbers don't say whether a real film grows. No barrier in a layer has been checked against a measurement. Forty cases on layers were searched again, from another seed and with twice the effort. In r²SCAN+rVV10, 76 bound states moved by 0.06 eV on average (5% of the binding), and three were lower by 0.2 to 0.9 eV. 126 reactions' tops moved by 0.15 eV (13% of their mean distance from the gas's level): 12 were lower by 0.2 to 1.3 eV, and 14 higher by 0.2 to 1.0. So the fastest rate at 250 °C moved over a hundredfold on 17 of 75 faces. Both searches share their potentials and their rules for sites, and can miss the same path. These are calculated steps on ideal slabs, and no forecast of whether or where a film grows, even where the methods agree. A rule that we built on such steps called 22 of 50 published cases of selective deposition rightly (44%), where always saying “no selectivity” gets 25."], "members": [{"member": "amorphous HfO₂ with 6.7 OH per nm²", "r²SCAN+rVV10": -0.65, "rev-vdW-DF2": -0.49, "optB88-vdW": -0.69, "HSE06-D3(BJ)": -0.71, "ωB97M-V": -0.72}, {"member": "bare TiN(100)", "r²SCAN+rVV10": -0.42, "rev-vdW-DF2": -0.28, "optB88-vdW": -0.47}, {"member": "bare W(110)", "r²SCAN+rVV10": -0.8, "rev-vdW-DF2": -0.63, "optB88-vdW": -0.8}], "agreement": {"margin": 0.1, "all methods": {"on_each_member's_sign": {"agree": 3, "disagree": 0}, "on_each_pair's_order": {"agree": 3, "disagree": 0}}, "rev-vdW-DF2 against r²SCAN+rVV10": {"on_each_member's_sign": {"agree": 3, "disagree": 0}, "on_each_pair's_order": {"agree": 3, "disagree": 0}, "mean_difference": 0.157, "mean_absolute_difference_as_percent_of_the_mean_size": 25.1, "mean_absolute_difference_in_changes_between_members_as_percent_of_their_mean_size": 7.9}, "optB88-vdW against r²SCAN+rVV10": {"on_each_member's_sign": {"agree": 3, "disagree": 0}, "on_each_pair's_order": {"agree": 3, "disagree": 0}, "mean_difference": -0.03, "mean_absolute_difference_as_percent_of_the_mean_size": 4.8, "mean_absolute_difference_in_changes_between_members_as_percent_of_their_mean_size": 13.2}}}, {"quantity": "the energy of the fastest reaction's top on the full layer, from the reactants, in eV"}, {"quantity": "the whole precursor's adsorption energy on the layer with one molecule missing, in eV", "methods_and_checks": ["Plane-wave PAW DFT on slabs in the DFT code. Learned potentials proposed the structures, r²SCAN+rVV10 converged them, and any other method is a single point on those. Energies have no zero-point terms. Each member has the fastest of its searched reactions, by transition-state theory at 250 °C and 10 Pa, so the sort can change along the series. A product can fall back until its by-product leaves, or until a further step uses it up, which is assumed to take a second. An H atom that splits off an arriving molecule on a metal is assumed not to return. The layer is one packing in a small periodic cell, on an ideal slab, and a missing molecule repeats in every cell. A real layer has a range of gaps, and boundaries and dirt, and can spread aside to make room. A co-reactant can also change it, as by hydrolysing a silane's remaining ligands. So these numbers don't say whether a real film grows. No barrier in a layer has been checked against a measurement. Forty cases on layers were searched again, from another seed and with twice the effort. In r²SCAN+rVV10, 76 bound states moved by 0.06 eV on average (5% of the binding), and three were lower by 0.2 to 0.9 eV. 126 reactions' tops moved by 0.15 eV (13% of their mean distance from the gas's level): 12 were lower by 0.2 to 1.3 eV, and 14 higher by 0.2 to 1.0. So the fastest rate at 250 °C moved over a hundredfold on 17 of 75 faces. Both searches share their potentials and their rules for sites, and can miss the same path. These are calculated steps on ideal slabs, and no forecast of whether or where a film grows, even where the methods agree. A rule that we built on such steps called 22 of 50 published cases of selective deposition rightly (44%), where always saying “no selectivity” gets 25."], "members": [{"member": "amorphous HfO₂ with 6.7 OH per nm²", "r²SCAN+rVV10": -1.7, "rev-vdW-DF2": -1.31, "optB88-vdW": -1.66, "HSE06-D3(BJ)": -1.95, "ωB97M-V": -2.09}, {"member": "bare TiN(100)", "r²SCAN+rVV10": -1.54, "rev-vdW-DF2": -1.24, "optB88-vdW": -1.45}, {"member": "bare W(110)", "r²SCAN+rVV10": -3.05, "rev-vdW-DF2": -2.68, "optB88-vdW": -2.73}], "agreement": {"margin": 0.1, "all methods": {"on_each_member's_sign": {"agree": 3, "disagree": 0}, "on_each_pair's_order": {"agree": 2, "disagree": 0, "too_close_to_tell": 1}}, "rev-vdW-DF2 against r²SCAN+rVV10": {"on_each_member's_sign": {"agree": 3, "disagree": 0}, "on_each_pair's_order": {"agree": 2, "disagree": 0, "too_close_to_tell": 1}, "mean_difference": 0.353, "mean_absolute_difference_as_percent_of_the_mean_size": 16.9, "mean_absolute_difference_in_changes_between_members_as_percent_of_their_mean_size": 6.0}, "optB88-vdW against r²SCAN+rVV10": {"on_each_member's_sign": {"agree": 3, "disagree": 0}, "on_each_pair's_order": {"agree": 3, "disagree": 0}, "mean_difference": 0.15, "mean_absolute_difference_as_percent_of_the_mean_size": 7.2, "mean_absolute_difference_in_changes_between_members_as_percent_of_their_mean_size": 18.5}}}, {"quantity": "the energy of the fastest reaction's top on the layer with one molecule missing, from the reactants, in eV"}]}